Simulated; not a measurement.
{"formula": "Ra2N2H", "space_group": "C2/c", "property": "Bader charges", "method": {"name": "r²SCAN, with Bader's analysis of the density", "program": "our DFT code", "known_error": "In our tests on over 100 crystals, our DFT code's and VASP's mean charges of an element differed by 0.01 e in the median, and by about 0.3 e at most, in perchlorates, where our DFT code's match a calculation with all the electrons."}, "notes": ["A Bader charge is not an oxidation state: in a salt it's usually smaller, and in an alloy it also counts how the atoms share the space.", "Our own script averages the atoms' charges, and gives any maximum of the density on a bond between two like atoms of a non-metal or metalloid to those atoms.", "Electrons between the atoms, as in an electride, count as an atom's unless the density has a maximum there.", "The values leave out spin–orbit coupling.", "The remaining notes are on the crystal's structure and ground state.", "Nearly all the compounds of Ra from which the hull is built are copies of like elements' compounds, so a missing competing phase is likelier than usual."], "caution": "The crystal's structure or ground state is in some doubt; see the notes after the results.", "values": {"mean_charges_e": {"Ra": 1.33, "N": -0.95, "H": -0.77}, "mean_basin_volumes_Å3": {"Ra": 32.7, "N": 15.5, "H": 16.9}}, "structure": {"cell": {"a": 14.537, "b": 4.385, "c": 7.29, "beta": 102.81}, "sites": [["Ra", "8f", 0.1318, 0.2015, 0.1414], ["N", "8f", 0.2242, 0.3567, 0.5228], ["H", "4e", 0, 0.7155, 0.25]], "relaxed_in": "r²SCAN", "starting_structure": "a guess, made by putting other elements into another crystal's structure, with its cell estimated from like compounds, by learned potentials and a fit to DFT's volumes"}, "ground_state": {"method": "r²SCAN", "program": "our DFT code", "energy_above_hull_meV_per_atom": 45, "magnetic_order": "ferromagnetic", "kind_of_order_is_decided_in_this_method": false}, "notes_on_the_results": {"notes": ["The remaining notes are on the crystal's structure and ground state.", "The magnetic order is undecided, since a rougher run with opposed spins, which are slight within the atomic spheres, ended near or below parallel spins and wasn't followed up. DFT often gives a metal weak moments that the real one lacks, so this one's may not be real."]}, "run_times": {"this_property": ["Our DFT code, r²SCAN single point with Bader charges (10 atoms, 432 k-points, spin-polarised): 64 s on 16 vCPUs (Intel Xeon)."]}}